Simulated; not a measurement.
{"property": "nucleation of a metal on a surface: a small cluster, flat against heaped", "metal": "Rh", "atoms": 5, "substrate": "bare TiN(100)", "series": ["Rh clusters on bare TiN(100), by the number of atoms", "Clusters of 5 atoms on bare TiN(100), by the metal", "Clusters of 5 Rh atoms, by the substrate"], "slab": "The slab was cut from the bulk crystal, with 4 atomic layers. The lowest 2 are held at the bulk's places. Its cell has 104 atoms. ", "method": "Plane-wave PAW DFT, with a dipole correction, a 3×3 k-mesh and 0.15 eV of Gaussian smearing, from which the energies are extrapolated to none. r²SCAN+rVV10 (cutoff 510 eV) chose the structures. RPBE (510 eV) and PBEsol (510 eV) relaxed those again wherever they give a value, with no wider search. All are on r²SCAN+rVV10's lattice. In the DFT code each final energy had a search for lower electronic states with collinear spins, which doesn't try every magnetic order. There is no spin–orbit, zero-point or thermal term, and no vibrations were calculated. The free atom is in each method's lowest state, which needn't be the real atom's.", "search": "The learned potentials PET-MAD-S v1.6.0 and PET-OMat-S v1.0.0 (with D3) and a third one relaxed 470 random, grown and altered starts, and any that split or came within 4.3 Å of its periodic image was dropped. r²SCAN+rVV10 at 450 eV on a 2×2 k-mesh shifted off Γ began to relax 22 of their low structures, and went on with 5, of which 3 had the full settings. A potential also chose some of the relaxations' steps, but every structure here ends on DFT's own forces (at most 0.06 eV/Å, or 0.08 in the other relaxed methods).", "definitions": "A cluster is heaped if an atom sits on top of others, or stands over 1.2 Å above one and clearly further from the slab, so an upright one counts. Any other is called flat, and can be tilted, puckered or even three-dimensional. Either may be a saddle. One under which a bond of the slab has parted counts apart, as reacted. Reactions, alloying and defects weren't searched for. But for their difference, the energies are of the lower of flat and heaped, and a positive binding is a gain.", "known_errors": "This method missed our own marks against measurements. In r²SCAN+rVV10, dimers' binding on metals had a median error of 47% (0.09 eV; always guessing the measured median gives 34%), too strong in 6 of 14, with the right sign in 10 of 11 changes over 0.1 eV. Lone atoms' binding, nearly all on metals, had a median error of 26% (0.53 eV; always guessing the measured median gives 15%), too strong in 21 of 26, with the right sign in 48 of 62 changes over 0.1 eV. Whether the flat cluster of six is the lower gave the observed wetting in 50 of 59 pairs, and wrongly said 'wets' in 9 and 'does not wet' in 0, while guessing that metals alone are wetted gets 50. No nitride, silica or passivated face was among these. A search of twice the effort from another seed, on 25 random pairs of this sort, ended over 0.1 eV lower for 8 of 129 structures and as much higher for 1 (by at most 1.2 eV, or 11% of that one's binding against free atoms). It found 6 forms that the first hadn't, and missed 3. With a denser mesh (and a metal one layer thicker) or a wider sheet, the binding per atom of 12 clusters of four against free atoms moved by at most 0.09 eV (2%). Heaped less flat moved by at most 0.11 eV (10% of its mean size), but for one case whose new search missed the lowest heap, by 2.0 eV.", "energies_eV": {"heaped less flat, for the whole cluster (positive if flat is lower)": {"r²SCAN+rVV10": -0.85, "RPBE": -1.01, "PBEsol": -0.94}, "binding per atom, against lone adatoms": {"r²SCAN+rVV10": 0.77, "RPBE": 0.68, "PBEsol": 0.87}, "binding of the last atom, against a lone adatom": {"r²SCAN+rVV10": 1.56, "RPBE": 1.32, "PBEsol": 1.78}, "energy per atom over the bulk metal": {"r²SCAN+rVV10": 1.25, "RPBE": 1.08, "PBEsol": 1.28}, "binding per atom, against free atoms": {"r²SCAN+rVV10": 4.54, "RPBE": 3.91, "PBEsol": 5.39}, "binding against two clusters, of 3 and 2 atoms": {"r²SCAN+rVV10": 1.76, "RPBE": 1.75, "PBEsol": 1.98}}, "agreement_on_the_sign": {"heaped less flat, for the whole cluster (positive if flat is lower)": "all 3 methods agree", "binding per atom, against lone adatoms": "all 3 methods agree"}, "structures_in_r²SCAN+rVV10": {"surface_cell_ang": [[10.77, 0.0], [0.0, 10.77]], "flat": {"shape": "planar", "raised_atoms": 0, "distances_between_neighbours_ang": [2.63, 2.63, 2.72, 2.75, 2.83], "each_atom's_nearest_in_the_slab_ang": ["N 1.93", "N 1.97", "N 1.96", "N 1.99", "N 1.94"], "heights_over_the_clean_slab's_highest_atom_but_H_ang": [1.74, 1.77, 1.78, 1.77, 1.77], "largest_move_of_a_slab_atom_but_H_ang": 0.17, "bader_charge_e": -1.55, "atoms'_Hirshfeld_moments_muB": [0.0, 0.0, 0.0, 0.0, 0.0], "moment_of_the_cell_muB": 0.0, "work_function_eV": 3.91, "binding_within_the_cluster_lifted_off_and_frozen_eV": 8.87, "binding_of_that_frozen_cluster_to_the_slab_eV": 12.99, "distance_to_its_periodic_image_ang": 5.0, "atoms_from_its_middle_ang": ["Rh 0.26 -2.67 -0.03", "Rh 1.68 -0.23 0.01", "Rh -0.73 1.02 0.02", "Rh 0.86 3.11 0.00", "Rh -2.08 -1.23 0.00"], "nearest_slab_atoms_ang": ["N 0.35 -2.99 -1.93", "N -2.18 -1.30 -1.93", "N -0.52 1.19 -1.92", "N 2.03 -0.48 -1.91", "N 1.21 3.73 -1.86", "Ti 1.65 1.62 -1.77", "Ti -0.08 -0.88 -1.78", "Ti -0.97 3.27 -1.78", "Ti -2.66 0.81 -1.82", "Ti -1.77 -3.42 -1.81", "Ti 2.46 -2.55 -1.82", "Ti -4.25 -1.72 -1.86", "Ti 0.76 -5.02 -1.81", "Ti 4.09 -0.06 -1.88", "Ti 3.27 4.12 -1.91"]}, "heaped": {"shape": "three-dimensional", "raised_atoms": 1, "distances_between_neighbours_ang": [2.57, 2.57, 2.57, 2.57, 2.65, 2.65, 2.65, 2.65], "each_atom's_nearest_in_the_slab_ang": ["N 1.96", "N 1.96", "N 1.96", "Ti 3.55", "N 1.96"], "heights_over_the_clean_slab's_highest_atom_but_H_ang": [1.76, 1.76, 1.76, 3.51, 1.76], "largest_move_of_a_slab_atom_but_H_ang": 0.18, "bader_charge_e": -1.38, "atoms'_Hirshfeld_moments_muB": [0.0, 0.0, 0.0, 0.0, 0.0], "moment_of_the_cell_muB": 0.0, "work_function_eV": 3.96, "binding_within_the_cluster_lifted_off_and_frozen_eV": 12.05, "binding_of_that_frozen_cluster_to_the_slab_eV": 10.65, "distance_to_its_periodic_image_ang": 7.1, "atoms_from_its_middle_ang": ["Rh -1.84 -0.38 -0.35", "Rh 0.38 -1.84 -0.35", "Rh 1.84 0.38 -0.35", "Rh 0.00 0.00 1.40", "Rh -0.38 1.84 -0.35"], "nearest_slab_atoms_ang": ["N -0.42 2.12 -2.29", "N 2.12 0.42 -2.29", "N -2.12 -0.43 -2.29", "N 0.42 -2.12 -2.29", "Ti 0.00 0.00 -2.15", "Ti 1.69 2.53 -2.13", "Ti 2.53 -1.69 -2.13", "Ti -2.53 1.69 -2.13", "Ti -1.69 -2.54 -2.13", "Ti -0.83 4.15 -2.20", "Ti 4.15 0.83 -2.20", "Ti -4.15 -0.83 -2.20", "Ti 0.83 -4.16 -2.20"]}}, "lone_adatom": {"binding_against_the_free_atom_eV": {"r²SCAN+rVV10": 3.77, "RPBE": 3.22, "PBEsol": 4.53}, "in_r²SCAN+rVV10": {"each_atom's_nearest_in_the_slab_ang": ["N 1.91"], "heights_over_the_clean_slab's_highest_atom_but_H_ang": [1.73], "largest_move_of_a_slab_atom_but_H_ang": 0.18, "bader_charge_e": -0.45, "atoms'_Hirshfeld_moments_muB": [0.0], "moment_of_the_cell_muB": 0.0, "work_function_eV": 2.91}}, "free_atom's_unpaired_electrons": {"r²SCAN+rVV10": 3.0, "RPBE": 3.0, "PBEsol": 3.0}, "bulk_metal_cohesive_energy_eV": {"r²SCAN+rVV10": 5.79, "RPBE": 4.99, "PBEsol": 6.67}, "clean_slab_in_r²SCAN+rVV10": {"work_function_eV": 2.77}, "other_runs": "Those of the lone adatom, the clean slab and the other references are in this pair's record of two atoms, and each smaller cluster's in its own.", "run_times": ["relaxations with a learned potential, and not DFT, 5 runs (109 atoms): 1 to 23 s each on one shared H100.", "search for a cluster's structures on the learned potential PET-MAD-S v1.6.0 (109 atoms): 475 s on 8 vCPUs (AMD EPYC).", "search for a cluster's structures on the learned potential PET-OMat-S v1.0.0 (109 atoms): 350 s on 8 vCPUs (AMD EPYC).", "r²SCAN+rVV10 points of a first look at a cluster, in the DFT code, 9 runs (109 atoms): 168 to 386 s each on 16 vCPUs (AMD EPYC, Intel Xeon).", "r²SCAN+rVV10 points of a first look at a cluster (first steps chosen on PET-MAD-S v1.6.0, corrected to them), in the DFT code, 6 runs (109 atoms): 192 to 346 s each on 16 vCPUs (AMD EPYC, Intel Xeon).", "r²SCAN+rVV10 points of a first look at a cluster (first steps chosen on PET-OMat-S v1.0.0, corrected to them), in the DFT code, 7 runs (109 atoms): 202 to 572 s each on 16 vCPUs (AMD EPYC, Intel Xeon).", "r²SCAN+rVV10 points that relax a cluster, with the search for lower states (first steps chosen on PET-OMat-S v1.0.0, corrected to them), in the DFT code (109 atoms): 997 s on 32 vCPUs (AMD EPYC).", "r²SCAN+rVV10 points that relax a cluster, with the search for lower states, in the DFT code (109 atoms): 920 s on 32 vCPUs (AMD EPYC).", "r²SCAN+rVV10 points that relax a cluster, with the search for lower states (first steps chosen on PET-MAD-S v1.6.0, corrected to them), in the DFT code (109 atoms): 698 s on 32 vCPUs (AMD EPYC).", "RPBE points that relax a cluster, with the search for lower states, in the DFT code (109 atoms): 527 s on 32 vCPUs (AMD EPYC).", "PBEsol points that relax a cluster, with the search for lower states, in the DFT code (109 atoms): 396 s on 32 vCPUs (AMD EPYC).", "r²SCAN+rVV10 single points of a cluster lifted off its slab, with the search for lower states, in the DFT code, 2 runs (5 atoms): 540 to 1,093 s each on 8 vCPUs (AMD EPYC).", "RPBE points that relax a cluster, with the search for lower states (first steps chosen on PET-MAD-S v1.6.0, corrected to them), in the DFT code (109 atoms): 358 s on 32 vCPUs (AMD EPYC).", "PBEsol points that relax a cluster, with the search for lower states (first steps chosen on PET-MAD-S v1.6.0, corrected to them), in the DFT code (109 atoms): 377 s on 32 vCPUs (AMD EPYC)."]}